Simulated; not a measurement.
{"formula": "SrAlB3O7", "space_group": "Cmme", "property": "orbital make-up of the electronic states", "method": {"name": "r²SCAN, with Löwdin's projections of the states", "program": "our DFT code", "known_error": "In our tests on 61 crystals, our DFT code and VASP agreed within 0.05 eV on a centre and 1 point on a share nine times in ten, but another choice of orbitals often changes a share by 10 to 60% of itself, and typically moves a centre by 0.1 eV, or by 0.3 for an early metal's d and 0.7 for a metal's p."}, "notes": ["Our DFT code projects the states on free atoms' orbitals, made orthogonal by Löwdin's method, and our own script averages over energy, so counts and shares are approximate.", "A shell's centre is the mean energy of the middle 80% of its filled states, over all its element's atoms, and its marks are the means around their 10% and 90% points. Its count includes its share of the bonds, so a formally empty shell has one too.", "What a shell has below the lowest energy that is counted, as in the 2s bands of N, O and F, is left out, so its count can be short.", "Energies are from the valence-band top, and states are counted down to −12 eV. A shell may have gaps between its marks, so its centre is a mean and needn't be a level. Weight in a distant band can pull a mark far out, and the centre too.", "The shares of the highest filled and the lowest empty state are means over any states that are degenerate with them. Those within 0.3 eV can differ, since a flatter band nearby can outweigh that state.", "The rest of the states lies in shells that aren't named, such as most elements' outer s, or in no orbital, as between the atoms. At the lowest empty state it is so large that the named shells are a poor description. Most metals' empty p shells aren't projected on, so their neighbours' counts and shares take in part of that weight.", "The empty d shell of Sr is projected on for the shares, and not for the counts.", "The d shell of Sr is wide enough to take in part of the neighbours' states, so its weight in the filled states can be too high.", "The remaining notes are on the crystal's structure and ground state.", "The gap in r²SCAN is typically 20 to 30% too narrow, by our tests."], "structure": {"cell": {"a": 8.089, "b": 11.849, "c": 4.41}, "sites": [["Sr", "4e", 0.25, 0.25, 0], ["Al", "4c", 0, 0, 0], ["B", "4b", 0.25, 0, 0.5], ["B", "8m", 0, 0.1353, 0.4629], ["O", "4g", 0, 0.25, 0.3462], ["O", "8m", 0, 0.1282, 0.7779], ["O", "16o", 0.145, 0.072, 0.304]], "relaxed_in": "r²SCAN", "starting_structure": "a guess, made by putting other elements into another crystal's structure, and relaxing or resizing it with learned potentials"}, "values": {"filled_shells": {"Al 3p": {"electrons_per_atom": 0.7, "centre_eV": -4.05, "lower_mark_eV": -6.4, "upper_mark_eV": -1.7}, "B 2p": {"electrons_per_atom": 1.1, "centre_eV": -5.28, "lower_mark_eV": -7.8, "upper_mark_eV": -3.0}, "O 2p": {"electrons_per_atom": 5.0, "centre_eV": -2.95, "lower_mark_eV": -6.9, "upper_mark_eV": -0.5}}, "shares_within_0.3_eV_of_the_valence_band_top_percent": {"O 2p": 97, "Sr 4d": 1, "the rest": 1}, "shares_within_0.3_eV_of_the_conduction_band_bottom_percent": {"Sr 4d": 60, "O 2p": 5, "B 2p": 1, "the rest": 33}, "shares_of_the_highest_filled_state_percent": {"O 2p": 99, "the rest": 1}, "shares_of_the_lowest_empty_state_percent": {"Sr 4d": 54, "O 2p": 3, "B 2p": 1, "the rest": 42}}, "ground_state": {"method": "r²SCAN", "program": "our DFT code", "energy_above_hull_meV_per_atom": 0, "magnetic_order": "none"}, "run_times": {"this_property": ["Our DFT code, r²SCAN single point with density of states, 2 runs (24 atoms, 96 k-points, 1,053-point k-mesh for the density of states): 23 to 54 s each on 16 vCPUs.", "Of these, the runs added for the analysis of the shells (methods run: r²SCAN) used 14 vCPU-minutes.", "Of these, the runs added for the analysis of the band edges (methods run: r²SCAN) used 6.1 vCPU-minutes.", "A calculation may also rest on runs that weren't added for it."]}}